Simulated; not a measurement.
{"material": "amorphous Si₅₁Ta₂₈Sc₂₁ oxide", "family": "silicate, aluminate and oxynitride glasses", "design": {"Al": 0, "Mg": 0, "Sr": 0, "La": 0, "Y": 0, "Sc": 21, "Ta": 28, "Ti": 0, "nitrogen": 0}, "nominal_atomic_percent": {"Si": 16.8, "Ta": 9.23, "Sc": 6.92, "O": 67.05}, "method": "One small cell of this glass, which a learned potential quenched from the melt. r²SCAN in the DFT code relaxed the atoms without spin, in a cell whose volume the potential had set, and HSE06 was run on the result. A gap lies between a cell's highest filled and lowest empty levels at Γ, so tail and defect states count. The formation energy is from the elements' crystals and O₂ and N₂ molecules, with no correction. The quench is many orders of magnitude faster than any real melt's, and the glass has no hydrogen or pores, so a deposited film may be denser or lighter. This composition may crystallise or unmix when it is really melted.", "check_against_measurements": "None of these values has been checked against measurements.", "atoms_in_the_cell": {"O": 55, "Sc": 6, "Si": 13, "Ta": 8}, "shows_crystalline_order": false, "formation_energy_ev_per_atom": -3.056, "r2scan_gap_ev": 4.191, "hse06_gap_ev": 5.4, "relaxation": {"converged": true, "steps": 9, "energy_change_ev": -0.233, "largest_force_left_ev_per_angstrom": 0.039}, "structure_from_the_learned_potential": {"cubic_cell_side_angstrom": 10.615, "positions_angstrom": {"O": [[9.666, 8.969, 4.756], [2.936, 1.908, 0.228], [8.924, 6.621, 4.967], [7.225, 8.403, 5.895], [9.619, 3.009, 2.75], [7.107, 7.853, 0.549], [8.515, 0.407, 5.643], [1.778, 7.791, 8.168], [7.541, 0.953, 10.483], [4.552, 2.435, 4.226], [1.34, 3.74, 5.774], [4.48, 6.274, 7.355], [10.083, 2.189, 6.568], [10.343, 6.197, 9.598], [9.664, 4.844, 6.973], [0.857, 4.664, 0.975], [1.948, 9.62, 0.154], [3.151, 10.574, 2.554], [5.063, 7.125, 4.932], [4.851, 8.846, 1.357], [4.522, 9.122, 6.969], [5.273, 9.106, 9.403], [7.935, 4.923, 3.2], [7.575, 2.857, 5.669], [0.16, 1.142, 1.177], [4.355, 3.124, 7.317], [10.299, 3.571, 9.441], [8.891, 4.796, 0.796], [8.1, 10.415, 3.067], [9.379, 7.08, 2.239], [5.481, 9.724, 4.268], [9.906, 0.332, 9.28], [1.277, 5.223, 3.53], [4.806, 6.878, 10.055], [5.878, 1.011, 6.37], [3.068, 6.921, 1.401], [5.549, 2.76, 10.134], [3.303, 4.207, 2.031], [9.547, 7.817, 7.218], [1.52, 5.069, 7.947], [5.916, 5.612, 1.533], [8.037, 1.823, 8.029], [7.251, 2.926, 1.566], [5.509, 1.126, 1.597], [3.624, 4.479, 9.933], [7.442, 10.056, 8.351], [5.984, 4.781, 5.702], [10.466, 0.745, 3.818], [1.009, 6.483, 5.664], [4.426, 0.865, 8.706], [3.407, 5.215, 5.13], [1.41, 8.411, 2.884], [1.85, 2.279, 8.475], [1.517, 2.662, 2.791], [6.875, 7.83, 3.308]], "Sc": [[1.063, 0.777, 10.132], [6.228, 10.063, 2.529], [3.804, 7.79, 8.311], [0.097, 7.242, 3.734], [8.211, 4.833, 5.545], [3.655, 1.832, 2.297]], "Si": [[8.801, 7.999, 5.816], [8.433, 3.841, 2.081], [0.09, 1.793, 2.611], [6.466, 1.959, 0.552], [10.274, 4.823, 10.464], [4.718, 5.857, 5.85], [8.348, 0.594, 9.092], [1.799, 5.136, 5.154], [8.532, 1.783, 6.482], [6.083, 8.324, 4.703], [5.593, 8.185, 0.05], [9.16, 10.49, 4.253], [1.692, 4.23, 2.28]], "Ta": [[5.596, 10.35, 7.792], [0.414, 6.626, 7.793], [2.728, 8.967, 1.682], [5.418, 2.762, 5.804], [0.517, 3.454, 7.585], [4.167, 5.546, 0.793], [3.754, 2.639, 9.248], [7.598, 6.649, 2.048]]}}, "structure_relaxed_by_dft": {"cubic_cell_side_angstrom": 10.615, "positions_angstrom": {"O": [[9.658, 8.97, 4.696], [2.942, 1.868, 0.232], [8.944, 6.602, 4.951], [7.253, 8.374, 5.866], [9.617, 3.049, 2.749], [7.089, 7.845, 0.535], [8.54, 0.414, 5.646], [1.818, 7.811, 8.198], [7.462, 0.849, 10.469], [4.552, 2.417, 4.24], [1.297, 3.775, 5.782], [4.443, 6.23, 7.341], [10.049, 2.228, 6.649], [10.384, 6.259, 9.632], [9.634, 4.891, 7.036], [0.856, 4.668, 0.997], [1.962, 9.611, 0.187], [3.157, 10.582, 2.558], [5.069, 7.1, 4.919], [4.852, 8.849, 1.356], [4.618, 9.063, 6.947], [5.231, 9.135, 9.419], [7.888, 4.954, 3.111], [7.59, 2.875, 5.726], [0.139, 1.212, 1.162], [4.331, 3.08, 7.271], [10.333, 3.639, 9.426], [8.898, 4.845, 0.772], [8.069, 10.449, 3.072], [9.39, 7.122, 2.222], [5.483, 9.686, 4.254], [9.89, 0.304, 9.292], [1.286, 5.253, 3.536], [4.796, 6.875, 10.05], [5.871, 1.003, 6.397], [3.076, 6.913, 1.376], [5.525, 2.739, 10.142], [3.303, 4.189, 2.031], [9.61, 7.856, 7.169], [1.504, 5.111, 7.94], [5.884, 5.632, 1.501], [7.99, 1.743, 8.053], [7.318, 2.902, 1.473], [5.508, 1.146, 1.631], [3.602, 4.461, 9.916], [7.442, 9.959, 8.349], [5.992, 4.771, 5.721], [10.45, 0.766, 3.794], [1.035, 6.514, 5.679], [4.394, 0.865, 8.661], [3.408, 5.182, 5.125], [1.411, 8.408, 2.881], [1.837, 2.286, 8.494], [1.515, 2.672, 2.814], [6.886, 7.825, 3.3]], "Sc": [[1.039, 0.764, 10.14], [6.216, 10.063, 2.523], [3.853, 7.767, 8.294], [0.122, 7.243, 3.718], [8.251, 4.849, 5.654], [3.65, 1.833, 2.337]], "Si": [[8.832, 7.993, 5.783], [8.431, 3.866, 2.032], [0.085, 1.831, 2.606], [6.454, 1.921, 0.538], [10.293, 4.869, 10.466], [4.717, 5.823, 5.841], [8.322, 0.506, 9.099], [1.796, 5.161, 5.169], [8.518, 1.769, 6.523], [6.09, 8.297, 4.716], [5.569, 8.184, 0.04], [9.152, 10.504, 4.237], [1.701, 4.24, 2.298]], "Ta": [[5.604, 10.34, 7.813], [0.44, 6.674, 7.834], [2.737, 8.966, 1.7], [5.424, 2.749, 5.812], [0.538, 3.468, 7.596], [4.166, 5.531, 0.781], [3.728, 2.615, 9.267], [7.622, 6.683, 2.028]]}}, "run_times": ["a learned potential's quench at 7 K/ps in LAMMPS, 4 melts to a run, 4 runs (397 to 398 atoms): 2,697 to 3,364 s each on 4 vCPUs (AMD EPYC, Intel Xeon).", "a learned potential's quench of 6 small cells in LAMMPS (79 atoms): 188 s on 4 vCPUs (AMD EPYC).", "r²SCAN relaxation, 6 runs (79 to 82 atoms): 34 to 76 s each on 16 vCPUs (AMD EPYC, Intel Xeon).", "r²SCAN single point, 6 runs (79 to 82 atoms): 5 to 16 s each on 16 vCPUs (AMD EPYC, Intel Xeon).", "HSE06 single point, 6 runs (79 to 82 atoms): 19 to 26 s each on 16 vCPUs (AMD EPYC, Intel Xeon)."]}